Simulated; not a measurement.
{"series": "Ordered monolayers: R–NH₂ → RNH₂*; bare W(110); 3.54 molecules per nm²", "what_changes": "the tail", "about": "These values are gathered from the members' own records, and the series may have further members that aren't given here. A pair of members is compared in the methods that have both. The methods disagree on it if two put it in opposite orders, each by more than any stated margin, and it's otherwise too close to tell if one is within that margin. Signs are counted likewise. A percentage is null where the mean size is within the margin. Agreement between methods doesn't show that they're right.", "quantities": [{"quantity": "the energy of the equation, per molecule, in eV", "methods_and_checks": ["Plane-wave PAW DFT in VASP 6.6.1, at 0 K with no vibrations. rev-vdW-DF2 relaxed the structures, and r²SCAN+rVV10, optB88-vdW and BEEF-vdW are single points on those. These calculations missed our marks against measured monolayers, as their changes of work function are off by 69 to 87%, mostly too negative, and their energies are unchecked. A second, harder search of 55 random layers found a packing over 0.1 eV lower for 3 of them, by up to 0.3 eV (16%). It moved their changes of work function, which depend strongly on the packing, by about 0.14 eV (12%) on average, and by up to 1.6 eV."], "members": [{"member": "R = butyl", "rev-vdW-DF2": -1.47, "r²SCAN+rVV10": -1.55, "optB88-vdW": -1.58, "BEEF-vdW": -1.08}, {"member": "R = phenyl", "note": "A ring has leant over, and binds the metal through its own carbons, so its values are unlike an upright layer's, which in BEEF-vdW is often the lower.", "rev-vdW-DF2": -1.83, "r²SCAN+rVV10": -2.03, "optB88-vdW": -1.72, "BEEF-vdW": -1.01}, {"member": "R = octyl", "rev-vdW-DF2": -1.82, "r²SCAN+rVV10": -1.91, "optB88-vdW": -2.06, "BEEF-vdW": -1.32}, {"member": "R = 1H,1H,2H,2H-perfluorodecyl", "rev-vdW-DF2": -1.88, "r²SCAN+rVV10": -2.08, "optB88-vdW": -2.33, "BEEF-vdW": -1.81}, {"member": "R = dodecyl", "rev-vdW-DF2": -2.17, "r²SCAN+rVV10": -2.27, "optB88-vdW": -2.55, "BEEF-vdW": -1.57}, {"member": "R = octadecyl", "rev-vdW-DF2": -2.71, "r²SCAN+rVV10": -2.82, "optB88-vdW": -3.3, "BEEF-vdW": -1.98}], "agreement": {"margin": 0.1, "all methods": {"on_each_member's_sign": {"agree": 6, "disagree": 0}, "on_each_pair's_order": {"agree": 10, "disagree": 2, "too_close_to_tell": 3}}, "r²SCAN+rVV10 against rev-vdW-DF2": {"on_each_member's_sign": {"agree": 6, "disagree": 0}, "on_each_pair's_order": {"agree": 12, "disagree": 0, "too_close_to_tell": 3}, "mean_difference": -0.13, "mean_absolute_difference_as_percent_of_the_mean_size": 6.6, "mean_absolute_difference_in_changes_between_members_as_percent_of_their_mean_size": 12.9}, "optB88-vdW against rev-vdW-DF2": {"on_each_member's_sign": {"agree": 6, "disagree": 0}, "on_each_pair's_order": {"agree": 12, "disagree": 0, "too_close_to_tell": 3}, "mean_difference": -0.277, "mean_absolute_difference_as_percent_of_the_mean_size": 15.8, "mean_absolute_difference_in_changes_between_members_as_percent_of_their_mean_size": 63.8}, "BEEF-vdW against rev-vdW-DF2": {"on_each_member's_sign": {"agree": 6, "disagree": 0}, "on_each_pair's_order": {"agree": 10, "disagree": 1, "too_close_to_tell": 4}, "mean_difference": 0.518, "mean_absolute_difference_as_percent_of_the_mean_size": 26.2, "mean_absolute_difference_in_changes_between_members_as_percent_of_their_mean_size": 66.7}}}, {"quantity": "the change of work function, in eV", "methods_and_checks": ["Plane-wave PAW DFT in VASP 6.6.1, at 0 K with no vibrations. rev-vdW-DF2 relaxed the structures, and r²SCAN+rVV10, optB88-vdW and BEEF-vdW are single points on those. These calculations missed our marks against measured monolayers, as their changes of work function are off by 69 to 87%, mostly too negative, and their energies are unchecked. A second, harder search of 55 random layers found a packing over 0.1 eV lower for 3 of them, by up to 0.3 eV (16%). It moved their changes of work function, which depend strongly on the packing, by about 0.14 eV (12%) on average, and by up to 1.6 eV."], "members": [{"member": "R = butyl", "rev-vdW-DF2": -2.56, "r²SCAN+rVV10": -2.69, "optB88-vdW": -2.56, "BEEF-vdW": -2.53}, {"member": "R = phenyl", "note": "A ring has leant over, and binds the metal through its own carbons, so its values are unlike an upright layer's, which in BEEF-vdW is often the lower.", "rev-vdW-DF2": -2.38, "r²SCAN+rVV10": -2.57, "optB88-vdW": -2.34, "BEEF-vdW": -2.29}, {"member": "R = octyl", "rev-vdW-DF2": -2.51, "r²SCAN+rVV10": -2.63, "optB88-vdW": -2.5, "BEEF-vdW": -2.49}, {"member": "R = 1H,1H,2H,2H-perfluorodecyl", "rev-vdW-DF2": -1.36, "r²SCAN+rVV10": -1.47, "optB88-vdW": -1.35, "BEEF-vdW": -1.28}, {"member": "R = dodecyl", "rev-vdW-DF2": -2.61, "r²SCAN+rVV10": -2.74, "optB88-vdW": -2.6, "BEEF-vdW": -2.57}, {"member": "R = octadecyl", "rev-vdW-DF2": -2.6, "r²SCAN+rVV10": -2.74, "optB88-vdW": -2.59, "BEEF-vdW": -2.58}], "agreement": {"margin": 0.3, "all methods": {"on_each_member's_sign": {"agree": 6, "disagree": 0}, "on_each_pair's_order": {"agree": 5, "disagree": 0, "too_close_to_tell": 10}}, "r²SCAN+rVV10 against rev-vdW-DF2": {"on_each_member's_sign": {"agree": 6, "disagree": 0}, "on_each_pair's_order": {"agree": 5, "disagree": 0, "too_close_to_tell": 10}, "mean_difference": -0.137, "mean_absolute_difference_as_percent_of_the_mean_size": 5.8, "mean_absolute_difference_in_changes_between_members_as_percent_of_their_mean_size": 6.6}, "optB88-vdW against rev-vdW-DF2": {"on_each_member's_sign": {"agree": 6, "disagree": 0}, "on_each_pair's_order": {"agree": 5, "disagree": 0, "too_close_to_tell": 10}, "mean_difference": 0.0133, "mean_absolute_difference_as_percent_of_the_mean_size": 0.6, "mean_absolute_difference_in_changes_between_members_as_percent_of_their_mean_size": 2.9}, "BEEF-vdW against rev-vdW-DF2": {"on_each_member's_sign": {"agree": 6, "disagree": 0}, "on_each_pair's_order": {"agree": 5, "disagree": 0, "too_close_to_tell": 10}, "mean_difference": 0.0467, "mean_absolute_difference_as_percent_of_the_mean_size": 2.0, "mean_absolute_difference_in_changes_between_members_as_percent_of_their_mean_size": 7.8}}}]}